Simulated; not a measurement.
{"reaction": "GaH(C2H5)2 + SiH4 → GaH2(C2H5) + SiH3CH2CH3", "what": "Exchange of ligands in the gas: C2H5 on Ga changes places with H on the Si of SiH4.", "about": "One reaction of two uncharged molecules in the gas. The first is a precursor for atomic layer or chemical vapour deposition, a fragment of one or the product of its earlier exchanges, and the other a co-reactant, etchant, by-product or radical that it may meet. Such reactions run where doses overlap, and are only analogues of those on a surface. The reaction was listed by rule, so the same pair may react faster in another way, and its molecules may never have been made. Each is taken as a monomer, though some, such as BH3 and many of Al's, dimerise. Formulas show which atoms are joined, and no multiple bonds.", "method": {"program": "PySCF 2.15.1, in Gaussian basis sets with density fitting. Elements beyond Kr have scalar-relativistic core potentials, and lighter ones no relativity.", "search": "The learned potential OrbMol-v2 searched each molecule's shapes, conformers and spins. It sought the path from random guesses with the bonds half made, and by drawing the free molecules together, and followed each saddle down on both sides. Isomers of one complex are taken to interconvert freely.", "structures": "The lowest few forms of each molecule and the lowest path's saddles were relaxed in ωB97X-D3(BJ), in def2-TZVP with def2-SVP on C and H. So were that path's intermediates, and the reactants' complex and the deepest one where the potential binds them by over 34 kJ/mol, in one whole spin. That functional also gave the harmonic vibrations (by finite differences), the dipoles, the Mayer bond orders and the Hirshfeld charges, whose free atoms are spherical, spin-restricted Hartree–Fock ones.", "energies": "Single points on those structures in def2-TZVPD, with no counterpoise correction. ωB97M-V is the main method, and each molecule has the spin that is lowest in it. Open shells are unrestricted, and so is a singlet saddle, pair's complex or molecule with a partly filled d shell, where ωB97X-D3(BJ) finds that lower. Those states were tested for stability only in that functional, from which the others start. The d⁰ molecules of Cr, Ru and Os were tested too, unless a doubt says otherwise, but are taken as open shells only where all four functionals prefer that by 8 kJ/mol or more, since exact exchange favours it. Other singlet molecules are restricted and untested. r²SCAN has no exact exchange, and usually puts barriers too low. Spin–orbit coupling is left out, but for the levels of free O, OH and halogen atoms, which are from separate first-order PBE0 runs in our DFT code.", "CCSD(T)": "On restricted Hartree–Fock orbitals with a frozen core, in def2-TZVPP, plus MP2's change on going to def2-QZVPP. It isn't extrapolated to a complete basis. Transition metals' outer s and p shells, and the d shells of Ga to Br and In to I, are correlated in these valence bases with no counterpoise correction, which overbinds their saddles and complexes (by up to 26 kJ/mol, or 39%, in a few tests in MP2).", "thermal_terms": "Ideal gases at 1 bar, of rigid rotors with unscaled harmonic vibrations, each in one conformer. The entropy of modes under about 100 cm⁻¹ is damped by Grimme's formula. All the methods share these terms.", "rates": "Transition-state theory from the free reactants over each saddle, with Eckart's tunnelling. That is in series with their meeting, as hard spheres 5 Å across, and with the products' parting, by detailed balance with such a meeting (or for a single product, with its falling apart at kT/h). They're forward rates, in the limit of high pressure, with any complex in a steady state. An error of 10 kJ/mol changes one eightfold at 300 °C. The shared entropies' error can be tenfold too, and isn't in the spread."}, "known_errors": ["Against measurements on small molecules, ωB97M-V missed three of our five marks. Its reaction enthalpies are off by 7 kJ/mol on average (8%) in 27 cases with no transition metal, which passed, and by 20 (24%) in 14 with one, which missed. Its 16 rates of abstraction are off threefold on average, which passed. Its 12 other rates are off twentyfold, and their changes between like cases by 106%, which missed. The worst are its only two of transition metals: Ti(NMe2)4 with NH3 is ten million times too slow, for no known reason, and Fe(CO)4 with H2, which changes spin, 20,000 times too fast. Its 20 activation energies are off by 7 kJ/mol (42%), which missed. In that order CCSD(T), which lacks that Ti case, is off by 6%, 16%, elevenfold, eightfold and 21%. Four more cases have no calculated rate. Nearly all the rates are of silanes and germanes, and none is of Mo, W, Ru, Rh or Ir, nor of an exchange between centres, a silylation, an addition to an oxo or a transfer of O.", "In 47 random cases with a rate, most of them small, a separate search from other random starts gave one over ten times higher in 1 (2%), by 300,000 times, and over ten times lower in 2.", "DFT refines only the potential's lowest saddle for a stage, unless that fails. "], "molecules": {"GaH(C2H5)2": {"spin": "singlet", "reacting_bonds": ["Ga–C 1.97 Å, order 1.01"], "charges_e": ["Ga +0.46"], "dipole_D": 0.68, "symmetry_number": 1}, "SiH4": {"spin": "singlet", "reacting_bonds": ["Si–H 1.48 Å, order 0.96"], "charges_e": ["Si +0.29"], "dipole_D": 0.0, "symmetry_number": 12}, "GaH2(C2H5)": {"spin": "singlet", "reacting_bonds": ["Ga–H 1.57 Å, order 0.95"], "charges_e": ["Ga +0.42"], "dipole_D": 0.78, "symmetry_number": 1}, "SiH3CH2CH3": {"spin": "singlet", "reacting_bonds": ["Si–C 1.87 Å, order 1.06"], "charges_e": ["Si +0.30"], "dipole_D": 0.87, "symmetry_number": 1}}, "reaction_enthalpy_at_298_K_kJ_mol": {"ωB97M-V": -12.7, "PW6B95-D3(BJ)": -11.5, "PBE0-D3(BJ)": -12.8, "r²SCAN-D4": -11.6, "CCSD(T)": -5.2, "range": "7.6 kJ/mol, 71% of their mean size", "signs": "agree"}, "of_which_zero_point_kJ_mol": 1.7, "reaction_entropy_at_298_K_J_mol_K": 24.2, "ωB97M-V_reaction_free_energy_at_1_bar_kJ_mol": {"100 °C": -22.3, "200 °C": -25.6, "300 °C": -29.0, "400 °C": -32.6}, "paths": [{"whole_spin": "singlet", "tries": 168, "path": "The lowest found. A lower one may exist.", "stages": [{"saddle_between": "the reactants' complex and the products' complex, by descents on the potential, whose saddle is like this one", "imaginary_mode_cm-1": "390i", "enthalpy_over_the_free_reactants_at_298_K_kJ_mol": {"ωB97M-V": 108.4, "PW6B95-D3(BJ)": 98.6, "PBE0-D3(BJ)": 94.0, "r²SCAN-D4": 92.8, "CCSD(T)": 107.9, "range": "15.6 kJ/mol, 16% of their mean size", "signs": "agree"}, "of_which_zero_point_kJ_mol": 13.4, "entropy_at_298_K_J_mol_K": -170.2, "parting": ["Ga–C 2.18 Å, order 0.50", "Si–H 1.71 Å, order 0.42"], "forming": ["Ga–H 1.67 Å, order 0.48", "Si–C 2.26 Å, order 0.54"], "other_bonds_between_the_two": ["Ga–Si 2.61 Å, order 0.33"], "charge_on_the_first_reactants_atoms_e": 0.06, "structure_Å": "Ga 0.00 0.00 0.00; C 0.23 -1.95 0.93; H 0.12 -2.21 -0.15; H -0.54 -2.61 1.36; C 1.63 -2.37 1.37; H 1.78 -2.19 2.45; H 2.41 -1.82 0.83; H 1.80 -3.44 1.19; C 1.77 0.86 0.03; H 1.73 1.77 -0.59; H 2.50 0.19 -0.46; C 2.23 1.20 1.45; H 1.54 1.93 1.93; H 3.24 1.64 1.48; H 2.25 0.31 2.11; H -1.01 -0.19 -1.18; Si -0.72 -0.57 2.44; H -0.90 0.65 1.25; H -2.14 -0.98 2.32; H -0.62 0.65 3.31; H -0.01 -1.54 3.34"}]}], "rates": {"°C": [100, 200, 300, 400], "log10_rate_constant_cm3_per_molecule_and_s": {"ωB97M-V": [-30.4, -26.9, -24.7, -23.0], "PW6B95-D3(BJ)": [-29.0, -25.9, -23.8, -22.3], "PBE0-D3(BJ)": [-28.4, -25.3, -23.3, -21.9], "r²SCAN-D4": [-28.2, -25.2, -23.2, -21.8], "CCSD(T)": [-30.3, -26.9, -24.6, -23.0], "range": [2.2, 1.7, 1.5, 1.2]}, "ωB97M-V_log10_chance_per_collision": [-21.0, -17.6, -15.4, -13.8], "ωB97M-V_limited_at_300_°C_by": "a saddle", "ωB97M-V_tunnelling_factor_at_the_highest_saddle": [1.1, 1.1, 1.0, 1.0]}, "run_times": ["search over shapes, conformers and spins, with the learned potential OrbMol-v2, 4 runs (5 to 16 atoms): 13 to 64 s each on 4 vCPUs (AMD EPYC, Intel Xeon).", "ωB97X-D3(BJ) relaxations and vibrations, and single points in four functionals, in PySCF (16 atoms): 351 s on 8 vCPUs (AMD EPYC).", "ωB97X-D3(BJ) relaxations and vibrations, and single points in four functionals, in PySCF, 3 runs (5 to 11 atoms): 24 to 163 s each on 4 vCPUs (AMD EPYC).", "search for a reaction's path, with the learned potential OrbMol-v2, 2 runs (21 atoms): 973 to 1,188 s each on 16 vCPUs (AMD EPYC).", "ωB97X-D3(BJ) saddle search and vibrations, and single points in four functionals, in PySCF (21 atoms): 1,084 s on 8 vCPUs (AMD EPYC).", "CCSD(T) in a triple-zeta basis, and MP2 in that and a quadruple-zeta one, in PySCF (21 atoms): 1,221 s on 32 vCPUs (AMD EPYC).", "CCSD(T) in a triple-zeta basis, and MP2 in that and a quadruple-zeta one, in PySCF (16 atoms): 986 s on 16 vCPUs (AMD EPYC).", "CCSD(T) in a triple-zeta basis, and MP2 in that and a quadruple-zeta one, in PySCF (5 atoms): 38 s on 4 vCPUs (AMD EPYC).", "CCSD(T) in a triple-zeta basis, and MP2 in that and a quadruple-zeta one, in PySCF, 2 runs (10 to 11 atoms): 120 to 222 s each on 8 vCPUs (AMD EPYC)."]}